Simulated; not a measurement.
{"formula": "AuRhTe4", "space_group": "P2/m", "property": "orbital make-up of the electronic states", "method": {"name": "r²SCAN+rVV10, with Löwdin's projections of the states", "program": "our DFT code", "known_error": "In our tests on 61 crystals, our DFT code and VASP agreed within 0.05 eV on a centre and 1 point on a share nine times in ten, but another choice of orbitals often changes a share by 10 to 60% of itself, and typically moves a centre by 0.1 eV, or by 0.3 for an early metal's d and 0.7 for a metal's p."}, "notes": ["Our DFT code projects the states on free atoms' orbitals, made orthogonal by Löwdin's method, and our own script averages over energy, so counts and shares are approximate.", "A shell's centre is the mean energy of the middle 80% of its filled states, over all its element's atoms, and its marks are the means around their 10% and 90% points. Its count includes its share of the bonds, so a formally empty shell has one too.", "Energies are from the Fermi level, and states are counted down to −12 eV, or −17 for Te 5s and Te 5p. A shell may have gaps between its marks, so its centre is a mean and needn't be a level. Weight in a distant band can pull a mark far out, and the centre too.", "Densities of states are of both spins, and are converged to about 5%, except beside narrow peaks and in dips. Those at the Fermi level are averaged over about 0.1 eV, so beside a steep edge they take in its tail.", "The rest of the states lies in shells that aren't named, such as most elements' outer s, or in no orbital, as between the atoms. Most metals' empty p shells aren't projected on, so their neighbours' counts and shares take in part of that weight.", "These states are calculated without spin–orbit coupling, which would split Au 5d and Te 5p."], "caution": "The crystal's structure or ground state is in some doubt; see the notes after the results.", "structure": {"cell": {"a": 5.271, "b": 4.034, "c": 7.429, "beta": 89.43}, "sites": [["Au", "1a", 0, 0, 0], ["Rh", "1f", 0, 0.5, 0.5], ["Te", "2m", 0.2855, 0, 0.6191], ["Te", "2n", 0.2277, 0.5, 0.1796]], "relaxed_in": "r²SCAN+rVV10", "starting_structure": "a guess, made by putting other elements into another crystal's structure, and relaxing or resizing it with learned potentials"}, "values": {"filled_shells": {"Au 5d": {"electrons_per_atom": 9.5, "centre_eV": -5.2, "lower_mark_eV": -6.4, "upper_mark_eV": -3.5}, "Rh 4d": {"electrons_per_atom": 8.3, "centre_eV": -3.06, "lower_mark_eV": -5.1, "upper_mark_eV": -1.5}, "Te 5s": {"electrons_per_atom": 1.9, "centre_eV": -11.85, "lower_mark_eV": -13.2, "upper_mark_eV": -7.0}, "Te 5p": {"electrons_per_atom": 4.1, "centre_eV": -3.57, "lower_mark_eV": -6.3, "upper_mark_eV": -1.1}}, "states_at_the_fermi_level_per_eV_per_atom": 0.22, "mean_states_per_eV_per_atom_in_ranges_from_the_fermi_level": {"−1.5 to 0 eV": 0.42, "−0.3 to 0 eV": 0.14, "0 to 0.3 eV": 0.36, "0 to 1.5 eV": 0.5}, "shares_at_the_fermi_level_percent": {"Te 5p": 65, "Rh 4d": 18, "Au 5d": 8, "Te 5s": 5, "the rest": 4}, "states_at_the_fermi_level_per_eV_per_atom_of_its_element": {"Au 5d": 0.11, "Rh 4d": 0.24, "Te 5s": 0.016, "Te 5p": 0.22}}, "ground_state": {"method": "r²SCAN+rVV10", "program": "our DFT code", "energy_above_hull_meV_per_atom": 0, "magnetic_order": "none"}, "notes_on_the_results": {"notes": ["Within 1.5 eV of the Fermi level the density of states, per eV and atom and averaged over about 0.1 eV, is highest (0.97) at the lower end of that range. Within 1.5 eV of the Fermi level it is lowest (0.13) at −0.15 eV.", "The remaining notes are on the crystal's structure and ground state.", "Learned potentials relaxed some other structures of this formula and put them higher, and DFT didn't calculate them, so one may still be lower."]}, "run_times": {"this_property": ["Our DFT code, r²SCAN+rVV10 single point with density of states (6 atoms, 315 k-points, 1,872-point k-mesh for the density of states): 31 s on 16 vCPUs (AMD EPYC)."]}}